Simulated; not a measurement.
{"title": "Electromigration barriers: the Al interstitial in Al3Ta", "crystal": {"formula": "Al3Ta", "structure": "D022", "space group": "I4/mmm (139)", "r²SCAN conventional cell's edges in Å, and its angles": [3.835, 3.835, 8.504, 90.0, 90.0, 90.0]}, "method": "Plane-wave PAW DFT in our DFT code, in a periodic cell of 108 sites, at the perfect crystal's lattice at 0 K, with no spin–orbit coupling or zero-point energy. The learned potential PET-MAD proposed the starting structures, and gives none of the values. Structures and vibrations are r²SCAN's, without spin, with 0.25 eV of Gaussian smearing and k-points about 0.25 Å⁻¹ apart. Energies are single points on an interpolated mesh that is three times as fine, extrapolated from 0.15 eV of smearing to none, each with a search for lower electronic and magnetic states at 0.39 Å⁻¹. PBEsol and RPBE take those structures, scaled to their own volumes of the crystal. The smooth cutoff's middle is 360 eV in r²SCAN and 360 eV in the others. Each energy is corrected to zero pressure, by r²SCAN's stress and bulk modulus.", "lab_check": "This method missed its lab check. The main method differed from the measured values of 12 energies of vacancies' formation and migration by 12% on average; 5 elements' activation energies of self-diffusion by 3% on average; 5 elements' diffusion coefficients at high temperatures by a factor of 6.9 on average (all too low); 7 tracers' activation energies in compounds by 27% on average (5 too high); and 4 tracers' diffusion coefficients in compounds by a factor of 110 on average (all too low). Those are in Al, Co, Cu, Mo, MoSi2, Ni2Si, Ni3Al, NiAl, TiAl and W, and we found no firm value for Ru, Rh or Ir. Only the compounds' tracers were outside our limits. Compounds were taken as exactly stoichiometric, though a slight excess of one element can move their energies by more than these misses.", "our_tests": "In r²SCAN, in five or six crystals of high symmetry, cells of over twice the size moved 24 single defects' formation energies by 2% on average (0.13 eV at most), and 10 vacancies' barriers by 2% (0.08 eV). One of those cells' 9 searches for an interstitial missed its lowest form, by 0.2 eV. Denser k-points moved such energies by under 1% on average, and prefactors by up to threefold. A second search, on another potential, repeated 20 of 20 defects' barriers, and VASP's single points differed on 13 by under 1% on average (0.04 eV at most). A search can still miss a lower form or route. ", "about": "As this defect travels it carries 1 Al atom with it. A migration barrier is the highest saddle of the lowest route found on which the defect advances without end, over the lowest form that has the same atoms, which needn't lie on that route. How much it carries depends on its number too, so the activation energy adds its formation energy, with atoms taken from or given to the bulk. That is an effective energy at 300 °C, with the chemical potentials that the bulk's single defects set at the exact composition. Rates are from classical harmonic transition-state theory, with the forms in equilibrium with each other, and are poor for barriers under about 0.15 eV. All methods use r²SCAN's vibrations of all the free atoms, in which any mode under 1.0 THz counts as that, but for a saddle's unstable one. Diffusion is that of a walk on the listed hops. A hop with no prefactor of its own takes that of r²SCAN's limiting one, and a form with no vibrations of its own takes the entropy of r²SCAN's lowest. The walk's count of parallel paths can be threefold off. The temperatures stand for a working chip, an accelerated test and the hottest step in making its wiring, at zero pressure. The current's force isn't calculated here. Lengths are in Å, volumes in Å³, charges in e and moments in μB. Bader charges are rough, and are left out where the program found their basins unstable.", "search": {"about": "The potential tried the extra atom's hops, alone and in exchange with a neighbour. The defect could have at most two further misplaced atoms or empty sites, within about 5 Å. It sought no saddle over 7 eV. r²SCAN screened the likely hops by single points, and refined the lowest routes by climbing-image elastic bands.", "on the potential": {"forms": 6, "elastic bands": 9}, "in r²SCAN": {"single points": 4, "relaxations": 1, "elastic bands": 2}}, "effective formation energy of its lowest form, eV": {"r²SCAN": 4.12, "PBEsol": 4.09, "RPBE": 3.93, "spread": "0.19 eV, or 5% of their mean size"}, "supercell": [[-11.5058, 0.0, 0.0], [0.0, 11.5058, 0.0], [5.7529, -5.7529, -12.7565]], "perfect crystal, in r²SCAN": {"Al": {"mean Bader charge": 0.44, "mean Bader volume": 12.77}, "Ta": {"mean Bader charge": -1.31, "mean Bader volume": 24.3}}, "forms, with energies over each method's lowest": [{"form": 1, "energy, eV": {"r²SCAN": 0.0, "PBEsol": 0.0, "RPBE": 0.0}, "in r²SCAN": {"parts": [{"part": "Al interstitial", "neighbours": {"Al": "1 at 2.30, 4 at 2.40", "Ta": "4 at 2.87"}}], "dumbbell": "Al and Al share Al's site, 2.30 Å apart along about ⟨001⟩.", "other atoms far off any site, with that distance": [["Al", 1.15]], "structure": {"elements, in order": "Al82Ta27", "positions": [[-3.8485, 7.6569, -4.2147], [-4.0552, -1.9185, -6.268], [0.014, 7.6569, -4.214], [1.9474, 7.6317, -6.3753], [0.2203, -1.918, -6.2675], [-7.6705, 7.6587, -4.2436], [-5.7823, 7.6315, -6.3755], [-7.6703, -1.9178, -6.3792], [-5.7412, 9.5882, -0.0088], [-3.8315, 9.5883, -2.1295], [-5.752, 0.001, -2.1261], [-3.8483, 0.0129, -4.215], [-1.9172, 0.2205, -6.2679], [-3.8736, 1.9471, -6.3756], [-1.9183, 9.5889, -0.0074], [-0.0041, 9.5884, -2.1295], [-1.918, -0.0035, -2.1293], [0.0132, 0.0134, -4.2143], [1.9472, 0.0383, -6.3755], [0.0387, 1.9472, -6.3755], [-9.6002, 9.5883, -0.0087], [-7.6705, 9.5882, -2.1262], [-9.5893, 0.0011, -2.1259], [-7.6701, 0.0117, -4.2432], [-5.7822, 0.0381, -6.3757], [-7.6702, 1.9333, -6.381], [-1.9178, 5.7413, -8.5038], [0.0386, 5.7231, -10.6329], [-1.9176, -4.0558, -10.7408], [-5.7401, 1.9047, -0.0375], [-3.8365, 1.9167, -2.126], [-5.7569, 3.8353, -2.1226], [-3.847, 3.8354, -4.2428], [-1.9175, 3.8349, -6.3792], [-3.8738, 5.723, -6.3753], [1.9079, 5.7627, -8.504], [3.8349, 5.7367, -10.6275], [1.9471, -3.8738, -10.6329], [-1.9179, 1.9058, -0.0091], [0.0009, 1.9166, -2.1261], [-1.9179, 3.8353, -2.1261], [0.012, 3.8349, -4.2432], [1.9341, 3.8348, -6.3809], [0.039, 5.723, -6.3753], [-5.7428, 5.7627, -8.5043], [-3.8742, 5.7235, -10.6332], [-5.7829, -3.8738, -10.6332], [-9.6017, 1.9045, -0.0376], [-7.6705, 1.9216, -2.1227], [-9.5843, 3.8351, -2.1227], [-7.6702, 3.8347, -4.2449], [-5.7689, 3.8349, -6.3809], [-7.6703, 5.7364, -6.381], [-1.9179, -1.9181, -9.6542], [0.2201, -1.9174, -10.7407], [-1.9183, 0.2197, -10.7414], [-5.7395, 5.7666, -0.0372], [-3.8364, 5.754, -2.1259], [-5.7519, 7.6695, -2.1261], [1.9291, -1.9178, -8.5041], [3.835, -1.9176, -10.6295], [1.9472, 0.0387, -10.633], [-1.918, 5.7648, -0.0092], [0.0011, 5.7541, -2.1261], [-1.9179, 7.6744, -2.1296], [-5.7645, -1.9174, -8.5046], [-4.056, -1.9174, -10.7416], [-5.7828, 0.0388, -10.6335], [-9.6022, 5.767, -0.0382], [-7.6706, 5.7492, -2.1228], [-9.5894, 7.6696, -2.126], [-1.9177, 1.9288, -8.5063], [0.0382, 1.9472, -10.6332], [-1.9179, 3.8354, -10.6295], [1.9075, 1.9076, -8.5044], [3.835, 1.9339, -10.6277], [1.9336, 3.8354, -10.6275], [-5.7426, 1.9072, -8.5045], [-3.8744, 1.9473, -10.6335], [-5.7691, 3.8355, -10.6276], [-1.9176, 9.5882, -7.3547], [-1.9169, 7.4499, -6.2674], [-3.7749, -3.7747, -8.5044], [-0.0606, -3.775, -8.5041], [3.8354, -3.8423, -8.5043], [-5.774, -1.9179, -4.2338], [-3.7748, -0.061, -8.5047], [-1.9172, -1.9181, -4.2962], [-0.0607, -0.0609, -8.5043], [1.9392, -1.9175, -4.2336], [3.8352, 0.0069, -8.5045], [-7.6707, -0.0213, -0.0184], [-5.7599, 1.9248, -4.2479], [-3.8421, 3.8351, -8.5042], [-3.8285, -0.007, -0.0042], [-1.9177, 1.939, -4.2338], [0.0068, 3.8353, -8.5041], [-0.0078, -0.0073, -0.0042], [1.9254, 1.9249, -4.2477], [3.8355, 3.8349, -8.5042], [-7.6711, 3.836, 0.0438], [-5.7604, 5.7451, -4.2477], [-3.8142, 3.8354, -0.0181], [-1.9173, 5.7313, -4.2336], [-0.0219, 3.8354, -0.0186], [1.9257, 5.7449, -4.2477], [-7.6709, 7.6921, -0.0185], [-3.8279, 7.6784, -0.0043], [-0.0084, 7.6788, -0.0045]]}}}], "hops, with energies likewise": [{"hop": 1, "from form": 1, "to form": 1, "moves": ["Al goes 2.02 Å, from Al's site to off the sites", "Al goes 2.02 Å, from off the sites to Al's site", "Al goes 1.15 Å along about ⟨001⟩, from Al's site to off the sites", "Al goes 1.15 Å along about ⟨001⟩, from off the sites to Al's site"], "saddle, eV": {"r²SCAN": 1.21, "PBEsol": 1.09, "RPBE": 1.03}, "r²SCAN Vineyard prefactor from form 1, THz": 3.2}, {"hop": 2, "from form": 1, "to form": 1, "moves": ["Al goes 2.12 Å, from Al's site to off the sites", "Al goes 2.12 Å, from off the sites to Al's site", "Al goes 1.11 Å along about ⟨001⟩, from Al's site to off the sites", "Al goes 1.11 Å along about ⟨001⟩, from off the sites to Al's site"], "saddle, eV": {"r²SCAN": 1.78, "PBEsol": 1.68, "RPBE": 1.59}, "r²SCAN Vineyard prefactor from form 1, THz": 4.0}], "directions": {"in the basal plane": {"the hops in one period of r²SCAN's route, each in some orientation and sense": [1], "limiting hop": {"r²SCAN": 1, "PBEsol": 1, "RPBE": 1}, "migration barrier, eV": {"r²SCAN": 1.21, "PBEsol": 1.09, "RPBE": 1.03, "spread": "0.18 eV, or 16% of their mean size"}, "activation energy, with its formation, eV": {"r²SCAN": 5.33, "PBEsol": 5.18, "RPBE": 4.96, "spread": "0.37 eV, or 7% of their mean size"}, "r²SCAN migration volume": 3.4, "rates": {"r²SCAN unstable mode, i THz": 3.8, "r²SCAN Vineyard prefactor from form 1, in the fixed cell, THz": 3.2, "prefactor with thermal expansion, as used, THz": 8.8, "log10 of the passages over one such saddle each way, per second, over the number of defects in the lowest form": {"100 °C": {"r²SCAN": -3.4, "PBEsol": -1.8, "RPBE": -1.0, "spread": 2.4}, "300 °C": {"r²SCAN": 2.3, "PBEsol": 3.4, "RPBE": 3.9, "spread": 1.6}, "400 °C": {"r²SCAN": 3.9, "PBEsol": 4.8, "RPBE": 5.2, "spread": 1.3}}}, "log10 of the defect's own diffusion coefficient at 300 °C, in cm²/s": {"r²SCAN": -12.6, "PBEsol": -11.5, "RPBE": -11.0}, "limiting saddle, in r²SCAN": {"moving atoms": [{"element": "Al", "off the straight line": 0.14, "neighbours": {"Al": "1 at 2.35, 2 at 2.39, 1 at 2.48, 1 at 2.70", "Ta": "1 at 2.62, 2 at 2.80"}}, {"element": "Al", "off the straight line": 0.14, "neighbours": {"Al": "1 at 2.35, 2 at 2.39, 1 at 2.48, 1 at 2.70", "Ta": "1 at 2.62, 2 at 2.80"}}, {"element": "Al", "off the straight line": 0.06, "neighbours": {"Al": "1 at 2.48, 1 at 2.54, 2 at 2.57, 1 at 2.60", "Ta": "2 at 2.72, 2 at 2.78"}}, {"element": "Al", "off the straight line": 0.06, "neighbours": {"Al": "1 at 2.48, 1 at 2.54, 2 at 2.57, 1 at 2.60", "Ta": "2 at 2.72, 2 at 2.78"}}], "structure": {"elements, in order": "Al82Ta27", "positions": [[-3.8564, 7.6526, -4.2121], [-3.852, -1.9177, -6.3727], [0.0, 7.7164, -4.3924], [2.0423, 7.398, -6.3302], [1.1755, -1.9177, -6.7142], [-7.6495, 7.6526, -4.2121], [-5.7529, 7.668, -6.3694], [-7.6539, -1.9177, -6.3727], [-5.7529, 9.5881, 0.0002], [-3.8422, 9.5881, -2.1157], [-5.7529, -0.001, -2.1146], [-3.8564, 0.0178, -4.2121], [-2.0424, 0.2725, -6.3302], [-3.9109, 1.9805, -6.3749], [-1.9163, 9.5881, -0.0158], [0.0, 9.5881, -2.1525], [-1.9066, -0.0016, -2.127], [0.0, -0.046, -4.3925], [2.0423, 0.2725, -6.3302], [0.0, 1.9685, -6.3722], [-9.5895, 9.5881, -0.0158], [-7.6637, 9.5881, -2.1157], [-9.5992, -0.0016, -2.127], [-7.6495, 0.0178, -4.2122], [-5.7529, 0.0024, -6.3694], [-7.595, 1.9805, -6.3749], [-1.9185, 5.7416, -8.5426], [0.0, 5.7367, -10.6303], [-1.9306, -3.9079, -10.6869], [-5.7529, 1.9099, -0.0343], [-3.8345, 1.9179, -2.1143], [-5.7529, 3.8352, -2.1156], [-3.8399, 3.8352, -4.221], [-1.9376, 3.8352, -6.3794], [-3.9109, 5.6899, -6.3749], [1.9184, 5.7416, -8.5426], [3.8497, 5.7377, -10.6362], [1.9306, -3.9079, -10.6869], [-1.9075, 1.9045, -0.0261], [0.0, 1.8978, -2.1325], [-1.9118, 3.8352, -2.117], [0.0, 3.8352, -4.2365], [1.9376, 3.8352, -6.3794], [0.0, 5.702, -6.3721], [-5.7529, 5.7547, -8.5393], [-3.8498, 5.7377, -10.6362], [-5.7529, -3.8726, -10.6303], [-9.5984, 1.9045, -0.026], [-7.6713, 1.9179, -2.1143], [-9.5941, 3.8352, -2.117], [-7.666, 3.8352, -4.221], [-5.7529, 3.8352, -6.3773], [-7.595, 5.6899, -6.3749], [-1.9833, -1.9177, -9.059], [0.0, -1.9176, -10.7363], [-1.9306, 0.0725, -10.6869], [-5.7529, 5.7606, -0.0343], [-3.8345, 5.7525, -2.1143], [-5.7529, 7.6714, -2.1146], [1.9832, -1.9177, -9.059], [3.9302, -1.9177, -10.6972], [1.9306, 0.0725, -10.6869], [-1.9075, 5.766, -0.026], [0.0, 5.7726, -2.1325], [-1.9067, 7.672, -2.127], [-5.7529, -1.9177, -8.4917], [-3.9303, -1.9177, -10.6972], [-5.7529, 0.0373, -10.6303], [-9.5984, 5.766, -0.0261], [-7.6713, 5.7526, -2.1143], [-9.5992, 7.672, -2.127], [-1.9185, 1.9289, -8.5427], [0.0, 1.9338, -10.6303], [-1.9243, 3.8352, -10.6339], [1.9184, 1.9289, -8.5426], [3.8497, 1.9328, -10.6362], [1.9243, 3.8352, -10.6339], [-5.7529, 1.9157, -8.5393], [-3.8498, 1.9328, -10.6362], [-5.7529, 3.8352, -10.6409], [-1.1757, 9.5881, -6.7142], [-2.0423, 7.398, -6.3302], [-3.8276, -3.8386, -8.5057], [-0.0001, -3.7731, -8.4507], [3.8276, -3.8386, -8.5057], [-5.7529, -1.9177, -4.251], [-3.8276, 0.0033, -8.5057], [-1.9767, -1.9177, -4.2233], [-0.0001, -0.0623, -8.4507], [1.9767, -1.9177, -4.2233], [3.8276, 0.0033, -8.5057], [-7.668, -0.0032, 0.0053], [-5.7529, 1.9309, -4.2374], [-3.8445, 3.8352, -8.5072], [-3.8379, -0.0032, 0.0053], [-1.9218, 1.9341, -4.23], [0.0, 3.8352, -8.5035], [0.0, -0.0096, -0.0046], [1.9217, 1.9341, -4.23], [3.8444, 3.8352, -8.5072], [-7.6782, 3.8352, 0.009], [-5.7529, 5.7395, -4.2374], [-3.8277, 3.8352, 0.009], [-1.9218, 5.7363, -4.2299], [0.0, 3.8352, -0.0084], [1.9217, 5.7363, -4.23], [-7.668, 7.6737, 0.0053], [-3.8379, 7.6737, 0.0053], [0.0, 7.6801, -0.0046]]}}}, "along c": {"the hops in one period of r²SCAN's route, each in some orientation and sense": [2], "limiting hop": {"r²SCAN": 2, "PBEsol": 2, "RPBE": 2}, "migration barrier, eV": {"r²SCAN": 1.78, "PBEsol": 1.68, "RPBE": 1.59, "spread": "0.20 eV, or 12% of their mean size"}, "activation energy, with its formation, eV": {"r²SCAN": 5.9, "PBEsol": 5.76, "RPBE": 5.51, "spread": "0.38 eV, or 7% of their mean size"}, "r²SCAN migration volume": 4.7, "rates": {"r²SCAN unstable mode, i THz": 4.3, "r²SCAN Vineyard prefactor from form 1, in the fixed cell, THz": 4.0, "prefactor with thermal expansion, as used, THz": 16.0, "log10 of the passages over one such saddle each way, per second, over the number of defects in the lowest form": {"100 °C": {"r²SCAN": -10.9, "PBEsol": -9.4, "RPBE": -8.2, "spread": 2.7}, "300 °C": {"r²SCAN": -2.5, "PBEsol": -1.5, "RPBE": -0.7, "spread": 1.8}, "400 °C": {"r²SCAN": -0.1, "PBEsol": 0.7, "RPBE": 1.3, "spread": 1.4}}}, "log10 of the defect's own diffusion coefficient at 300 °C, in cm²/s": {"r²SCAN": -16.6, "PBEsol": -15.7, "RPBE": -14.9}, "limiting saddle, in r²SCAN": {"moving atoms": [{"element": "Al", "off the straight line": 0.12, "neighbours": {"Al": "1 at 2.32, 1 at 2.34, 1 at 2.40, 1 at 2.55, 1 at 2.72", "Ta": "1 at 2.62, 2 at 2.80"}}, {"element": "Al", "off the straight line": 0.12, "neighbours": {"Al": "1 at 2.32, 1 at 2.34, 1 at 2.40, 1 at 2.55, 1 at 2.72", "Ta": "1 at 2.62, 2 at 2.80"}}, {"element": "Al", "off the straight line": 0.06, "neighbours": {"Al": "1 at 2.40, 1 at 2.47, 2 at 2.51, 1 at 2.53", "Ta": "2 at 2.75, 1 at 2.80, 1 at 2.83"}}, {"element": "Al", "off the straight line": 0.06, "neighbours": {"Al": "1 at 2.40, 1 at 2.47, 2 at 2.51, 1 at 2.53", "Ta": "2 at 2.75, 1 at 2.80, 1 at 2.83"}}], "structure": {"elements, in order": "Al82Ta27", "positions": [[-3.8327, 7.7038, -4.342], [-4.0343, -0.7203, -5.7724], [-0.0073, 7.6551, -4.2233], [1.9006, 7.6498, -6.3785], [0.0068, -1.9458, -6.3839], [-7.6732, 7.6722, -4.265], [-5.6747, 7.7486, -6.3782], [-7.7071, -1.9626, -6.3707], [-5.7565, 9.5783, 0.0193], [-3.8419, 9.4881, -2.0593], [-5.8687, -0.0035, -2.0435], [-3.8304, 0.0605, -3.5106], [-1.7281, 0.1895, -6.3783], [-3.8634, 1.9244, -6.3726], [-1.9102, 9.5801, 0.0207], [0.0074, 9.5663, -2.1238], [-1.8094, 0.0061, -2.0382], [0.0056, 0.009, -4.2176], [1.9045, -0.0065, -6.3736], [0.0778, 1.9954, -6.3783], [-9.5975, 9.5787, 0.0], [-7.6966, 9.5693, -2.1207], [-9.6028, -0.0022, -2.117], [-7.7225, 0.0098, -4.1918], [-6.112, 0.1173, -6.4355], [-7.7623, 1.9973, -6.3814], [-1.9078, 5.7009, -8.5647], [0.0262, 5.735, -10.6354], [-1.9211, -3.9511, -10.713], [-5.7557, 1.9148, 0.0], [-3.8375, 2.0419, -2.0308], [-5.7782, 3.8527, -2.1325], [-3.8517, 3.8214, -4.2574], [-1.9241, 3.8221, -6.3829], [-3.8802, 5.7162, -6.3857], [1.9244, 5.7623, -8.516], [3.8418, 5.7492, -10.6238], [1.9351, -3.8606, -10.6241], [-1.9041, 1.9254, 0.0409], [0.0116, 1.9417, -2.1178], [-1.8989, 3.8473, -2.117], [0.0023, 3.8281, -4.2216], [1.9545, 3.8721, -6.3782], [0.0797, 5.6611, -6.3751], [-5.7512, 5.7502, -8.4915], [-3.8541, 5.7268, -10.6358], [-5.7586, -3.8464, -10.6225], [-9.598, 1.914, -0.0193], [-7.6884, 1.9438, -2.1211], [-9.5843, 3.8477, -2.1223], [-7.6611, 3.842, -4.2405], [-5.7736, 3.8182, -6.378], [-7.6315, 5.7919, -6.3782], [-1.8571, -1.9127, -9.2459], [0.1243, -1.9199, -10.7257], [-1.9115, 0.1082, -10.7183], [-5.7451, 5.7664, -0.0409], [-3.8393, 5.7632, -2.1395], [-5.764, 7.6648, -2.134], [1.9038, -1.9341, -8.4991], [3.8456, -1.9217, -10.617], [1.9297, 0.0187, -10.6395], [-1.9139, 5.7565, 0.0], [0.0066, 5.7552, -2.1203], [-1.9137, 7.6569, -2.1285], [-5.7195, -1.9151, -8.4146], [-3.9352, -1.9243, -10.6972], [-5.7664, 0.0039, -10.628], [-9.5961, 5.7603, -0.0207], [-7.6741, 5.7594, -2.1327], [-9.5925, 7.6625, -2.1317], [-1.9086, 1.9233, -8.539], [0.0241, 1.9292, -10.6387], [-1.9198, 3.8206, -10.6395], [1.9104, 1.9199, -8.5349], [3.8376, 1.9242, -10.6362], [1.9301, 3.8391, -10.6342], [-5.7683, 1.9103, -8.5332], [-3.8571, 1.925, -10.6327], [-5.7609, 3.8308, -10.6248], [-2.638, 9.3891, -6.9841], [-1.8003, 7.3114, -6.321], [-3.7848, -3.8713, -8.5607], [-0.0313, -3.8399, -8.5112], [3.8462, -3.829, -8.5026], [-5.789, -1.8672, -4.1958], [-3.7892, -0.0352, -8.4709], [-1.9528, -1.8716, -4.2857], [-0.0121, -0.0148, -8.5249], [1.8924, -1.929, -4.2559], [3.8001, -0.0018, -8.5298], [-7.6842, -0.0137, 0.0], [-5.7575, 1.8863, -4.2454], [-3.8466, 3.8101, -8.5006], [-3.8289, -0.0004, -0.0106], [-1.9324, 1.9055, -4.2316], [0.0169, 3.8283, -8.5114], [0.0026, -0.0075, 0.008], [1.9107, 1.9345, -4.2451], [3.8325, 3.8413, -8.5079], [-7.6709, 3.8416, 0.0106], [-5.7466, 5.7638, -4.2539], [-3.8263, 3.8442, 0.0], [-1.9194, 5.7177, -4.2267], [0.0007, 3.8433, 0.0003], [1.9237, 5.7501, -4.2486], [-7.6779, 7.6731, -0.008], [-3.8271, 7.6712, -0.0003], [-0.0028, 7.6677, 0.0]]}}}}, "for reference, copper's vacancy, calculated alike": {"migration barrier, eV": {"r²SCAN": 0.81, "PBEsol": 0.82, "RPBE": 0.69}, "activation energy, with its formation, eV": {"r²SCAN": 1.96, "PBEsol": 2.07, "RPBE": 1.68}}, "run_times": ["r²SCAN relaxation of the crystal, and its stresses in each functional, in our DFT code (4 atoms): 84 s on 16 vCPUs (AMD EPYC).", "r²SCAN relaxation in our DFT code, 2 runs (108 to 109 atoms): 21 to 51 s each on 16 vCPUs (AMD EPYC).", "r²SCAN single point, with a search for lower electronic states, in our DFT code, 2 runs (108 to 109 atoms): 324 to 325 s each on 16 vCPUs (AMD EPYC).", "PBEsol single point, with a search for lower electronic states, in our DFT code, 2 runs (108 to 109 atoms): 162 to 193 s each on 16 vCPUs (AMD EPYC).", "RPBE single point, with a search for lower electronic states, in our DFT code, 2 runs (108 to 109 atoms): 166 to 172 s each on 16 vCPUs (AMD EPYC).", "r²SCAN vibrations in our DFT code, 5 runs (108 to 109 atoms): 13 to 278 s each on one H200.", "search for forms and paths on a learned potential (109 atoms): 662 s on 16 vCPUs (AMD EPYC).", "r²SCAN single points on proposed structures in our DFT code (109 atoms): 123 s on 16 vCPUs (AMD EPYC).", "r²SCAN climbing-image elastic band in our DFT code, 2 runs (109 atoms): 15 to 16 s each on one H200.", "r²SCAN single point, with a search for lower electronic states, in our DFT code, 2 runs (109 atoms): 17 to 25 s each on one H200.", "PBEsol single point, with a search for lower electronic states, in our DFT code, 2 runs (109 atoms): 12 s each on one H200.", "RPBE single point, with a search for lower electronic states, in our DFT code, 2 runs (109 atoms): 12 to 13 s each on one H200."]}